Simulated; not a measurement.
{"material": "perovskite CaTiO₃ with 1 Y for Ca and 1 Al for Ti in 8 formula units, with its cations in a quasi-random order, stress-free", "wanted": "its energy against competing phases", "series": ["perovskite ATiO₃ with 1 Y for A and 1 Al for Ti in 8 formula units, with its cations in a quasi-random order, stress-free: A changes", "perovskite CaTiO₃ with 1 M for Ca and 1 Al for Ti in 8 formula units, with its cations in a quasi-random order, stress-free: M changes", "perovskite CaTiO₃ with n times 1 Y for Ca and 1 Al for Ti, with its cations in a quasi-random order, stress-free: the share changes"], "method": "Plane-wave PAW DFT in VASP 6.6.1 (a patched build, r10), at 0 K and without spin, in a neutral periodic cell, Ca₇YTi₇AlO₂₄. It has a cutoff of 600 eV, mostly the GW potentials, a correction for Pulay stress, and 8 k-points, moved a quarter of a step off Γ. Its cations' order is the one in that cell whose pair correlations are nearest to a random alloy's. The learned potential PET-MAD searched for distortions from 34 shaken starts, and PBEsol relaxed its lowest 3 minima and went on from the lowest. Each functional relaxed the atoms and the lattice itself, and went on downhill wherever a vibration at Γ was unstable, alone or with a strain, whose stiffness was taken from the learned potential. So only distortions with this cell's period were tried. Each other phase has its own search and relaxations, in a cell and on a k-mesh of its own. HSE06's energies are for the r²SCAN+rVV10 structures, as PBEsol's on a fine k-mesh plus the hybrid's change from it on a coarse one.", "definitions": "A formula unit is that of the undoped host, CaTiO₃, with its share of any added or missing atoms. Energies have no zero-point or thermal part, and no surfaces. A cell's framework is the bonds of the cations on Ti's sites, up to 1.3 times each one's mean length. The cell counts as its phase while it keeps most of the ideal framework's bonds, gains few others, and keeps roughly its shape, so it may be tilted, distorted, or rebuilt around a dopant. Coordinations are Hoppe's effective ones. Other compounds of these elements, which weren't tried, may lie lower.", "known_errors": ["These energies have no check against measurements for such oxides.", "In four cases, finer k-meshes moved these energies by up to 1.5 meV per formula unit (6% of that difference), and HSE06's by up to 4 meV (1% of that one).", "A doped cell is one arrangement, and not an average over them. So the arrangement, and the cell's shape, can decide the sign of a change, and of a trend with the share.", "The learned potential slightly favours polar forms. Of the first 135 cells that were searched again from another seed, two ended lower, by 1 and 4 meV per formula unit. "], "a_formula_unit_could_split_into": {"perovskite CaTiO₃": 0.875, "perovskite YAlO₃": 0.125}, "its energy over the compounds into which it could split, in meV per formula unit": {"r²SCAN+rVV10": 24.7, "PBEsol": 20.0, "LDA": 18.9, "HSE06": 23.5, "methods_agree_on_the_sign": "yes"}, "each_phase_in_r²SCAN+rVV10": {"perovskite": {"space_group": "P1", "a_b_c_A": [3.796, 3.805, 3.786], "volume_per_formula_unit_A3": 54.67, "mean_bond_A_and_coordination": {"Ca": [2.458, 7.6], "Y": [2.386, 7.7], "Ti": [1.95, 6.0], "Al": [1.923, 6.0]}, "framework's_bonds": {"ideal": 48, "lost": 0, "new": 0}, "largest_shift_from_an_ideal_site_A": 0.54, "HSE06_gap_eV": 4.04}, "perovskite CaTiO₃": {"space_group": "Pnma", "a_b_c_A": [3.813, 3.813, 3.802], "volume_per_formula_unit_A3": 55.25, "mean_bond_A_and_coordination": {"Ca": [2.462, 7.7], "Ti": [1.953, 6.0]}, "framework's_bonds": {"ideal": 24, "lost": 0, "new": 0}, "largest_shift_from_an_ideal_site_A": 0.44, "HSE06_gap_eV": 3.97}, "perovskite YAlO₃": {"space_group": "Pnma", "a_b_c_A": [3.705, 3.705, 3.681], "volume_per_formula_unit_A3": 50.53, "mean_bond_A_and_coordination": {"Y": [2.368, 7.5], "Al": [1.902, 6.0]}, "framework's_bonds": {"ideal": 24, "lost": 0, "new": 0}, "largest_shift_from_an_ideal_site_A": 0.45, "HSE06_gap_eV": 7.38}}, "run_times": ["a search with the learned potential PET-MAD, 3 runs (20 to 40 atoms): 88 to 175 s each on 16 vCPUs (AMD EPYC).", "PBEsol relaxation in VASP, 4 runs (40 atoms): 255 to 382 s each on 32 vCPUs (AMD EPYC, Intel Xeon).", "PBEsol forces on displaced atoms in VASP, 13 runs (40 atoms): 1,171 to 2,140 s each on 32 vCPUs (AMD EPYC, Intel Xeon).", "r²SCAN+rVV10 relaxation in VASP (40 atoms): 720 s on 32 vCPUs (AMD EPYC).", "PBEsol permittivity and Born charges by perturbation theory in VASP, 2 runs (40 atoms): 1,098 to 1,571 s each on 32 vCPUs (AMD EPYC).", "r²SCAN+rVV10 forces on displaced atoms in VASP, 7 runs (40 atoms): 849 to 1,279 s each on 32 vCPUs (AMD EPYC, Intel Xeon).", "r²SCAN+rVV10 relaxation under constant forces in VASP, 4 runs (40 atoms): 906 to 1,953 s each on 32 vCPUs (AMD EPYC, Intel Xeon).", "r²SCAN+rVV10 levels on a fine mesh in VASP (40 atoms): 627 s on 32 vCPUs (AMD EPYC).", "PBEsol relaxation under constant forces in VASP, 2 runs (40 atoms): 390 to 512 s each on 32 vCPUs (Intel Xeon).", "PBEsol levels on a fine mesh in VASP, 2 runs (40 atoms): 536 to 695 s each on 32 vCPUs (AMD EPYC).", "LDA relaxation in VASP (40 atoms): 580 s on 32 vCPUs (AMD EPYC).", "LDA forces on displaced atoms in VASP, 4 runs (40 atoms): 322 to 1,700 s each on 32 vCPUs (AMD EPYC, Intel Xeon).", "LDA permittivity and Born charges by perturbation theory in VASP (40 atoms): 1,438 s on 32 vCPUs (AMD EPYC).", "LDA relaxation under constant forces in VASP, 2 runs (40 atoms): 255 to 518 s each on 32 vCPUs (AMD EPYC, Intel Xeon).", "LDA levels on a fine mesh in VASP (40 atoms): 821 s on 32 vCPUs (AMD EPYC).", "HSE06 single point in VASP, 3 runs (20 to 40 atoms): 238 to 1,060 s each on 32 vCPUs (AMD EPYC).", "dielectric-dependent hybrid single point in VASP (40 atoms): 1,169 s on 32 vCPUs (AMD EPYC).", "PBEsol relaxation in VASP, 4 runs (20 atoms): 72 to 145 s each on 16 vCPUs (AMD EPYC, Intel Xeon).", "PBEsol forces on displaced atoms in VASP, 4 runs (20 atoms): 243 to 636 s each on 16 vCPUs (AMD EPYC, Intel Xeon).", "r²SCAN+rVV10 relaxation in VASP, 2 runs (20 atoms): 420 to 630 s each on 16 vCPUs (AMD EPYC).", "PBEsol permittivity and Born charges by perturbation theory in VASP, 2 runs (20 atoms): 324 to 872 s each on 16 vCPUs (AMD EPYC).", "r²SCAN+rVV10 forces on displaced atoms in VASP, 5 runs (20 atoms): 353 to 1,066 s each on 16 vCPUs (AMD EPYC, Intel Xeon).", "LDA relaxation in VASP, 2 runs (20 atoms): 111 to 141 s each on 16 vCPUs (AMD EPYC).", "LDA forces on displaced atoms in VASP, 3 runs (20 atoms): 150 to 623 s each on 16 vCPUs (AMD EPYC, Intel Xeon).", "PBEsol levels on a fine mesh in VASP, 2 runs (20 atoms): 95 to 107 s each on 16 vCPUs (AMD EPYC, Intel Xeon)."]}